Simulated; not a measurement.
{"material": "amorphous Si₅₆Mg₂₅Sc₁₉ oxide", "family": "silicate, aluminate and oxynitride glasses", "design": {"Al": 0, "Mg": 25, "Sr": 0, "La": 0, "Y": 0, "Sc": 19, "Ta": 0, "Ti": 0, "nitrogen": 0}, "nominal_atomic_percent": {"Si": 21.09, "Mg": 9.42, "Sc": 7.16, "O": 62.34}, "method": "One small cell of this glass, which a learned potential quenched from the melt. r²SCAN in the DFT code relaxed the atoms without spin, in a cell whose volume the potential had set, and HSE06 was run on the result. A gap lies between a cell's highest filled and lowest empty levels at Γ, so tail and defect states count. The formation energy is from the elements' crystals and O₂ and N₂ molecules, with no correction. The quench is many orders of magnitude faster than any real melt's, and the glass has no hydrogen or pores, so a deposited film may be denser or lighter. This composition may crystallise or unmix when it is really melted.", "check_against_measurements": "None of these values has been checked against measurements.", "atoms_in_the_cell": {"Mg": 8, "O": 51, "Sc": 6, "Si": 17}, "shows_crystalline_order": false, "formation_energy_ev_per_atom": -3.064, "r2scan_gap_ev": 4.514, "hse06_gap_ev": 5.785, "relaxation": {"converged": true, "steps": 7, "energy_change_ev": -0.109, "largest_force_left_ev_per_angstrom": 0.039}, "structure_from_the_learned_potential": {"cubic_cell_side_angstrom": 10.276, "positions_angstrom": {"Mg": [[2.657, 9.227, 7.151], [3.529, 6.117, 6.079], [10.023, 3.847, 7.452], [10.161, 9.113, 6.624], [9.633, 3.821, 3.528], [1.116, 6.813, 8.484], [5.521, 4.205, 7.471], [4.371, 1.504, 8.972]], "O": [[6.747, 3.622, 6.121], [8.099, 2.333, 4.448], [5.863, 0.914, 5.653], [4.218, 0.015, 7.568], [4.76, 8.146, 9.547], [9.514, 4.885, 5.915], [10.162, 3.669, 0.075], [0.968, 9.484, 8.288], [9.51, 2.253, 2.192], [8.604, 2.584, 7.907], [1.544, 7.876, 2.893], [1.279, 4.815, 8.405], [7.752, 4.825, 3.69], [5.535, 8.576, 5.953], [7.432, 7.154, 9.629], [2.122, 6.129, 4.666], [3.106, 7.275, 7.655], [8.412, 7.639, 1.685], [0.434, 2.446, 4.537], [9.915, 7.159, 4.597], [5.051, 0.413, 0.122], [2.992, 2.811, 9.066], [5.971, 2.567, 8.548], [9.248, 0.278, 5.778], [6.841, 10.063, 7.775], [3.635, 4.438, 7.049], [5.237, 6.133, 5.146], [1.494, 2.946, 6.802], [1.221, 9.116, 0.573], [10.12, 6.592, 10.131], [2.685, 6.35, 9.977], [7.666, 6.967, 5.979], [1.616, 8.577, 5.586], [5.188, 5.802, 8.831], [6.592, 7.592, 3.62], [3.435, 9.34, 1.871], [1.073, 4.798, 2.571], [9.935, 7.209, 7.2], [7.932, 2.22, 0.114], [5.01, 0.875, 2.799], [7.402, 4.594, 9.119], [6.168, 5.571, 1.079], [1.046, 0.145, 2.893], [9.076, 9.05, 9.798], [8.162, 9.792, 3.23], [2.869, 1.266, 5.297], [5.648, 3.472, 3.771], [3.725, 5.329, 2.659], [6.194, 9.066, 1.546], [0.019, 1.074, 10.094], [2.739, 3.626, 4.405]], "Sc": [[7.817, 1.487, 6.34], [1.152, 5.125, 0.452], [5.699, 5.422, 2.985], [4.568, 1.863, 4.363], [6.337, 9.237, 9.605], [9.602, 0.838, 3.745]], "Si": [[5.574, 10.015, 6.734], [6.3, 7.333, 5.231], [7.417, 8.581, 2.577], [7.466, 2.939, 9.028], [1.844, 2.485, 5.245], [6.525, 5.768, 9.835], [1.22, 7.531, 4.428], [9.521, 2.3, 0.598], [4.841, 10.106, 1.622], [7.096, 3.611, 4.555], [1.811, 9.284, 2.09], [8.864, 7.536, 0.137], [9.228, 6.45, 5.94], [2.416, 4.957, 3.469], [2.449, 3.756, 7.917], [0.289, 9.818, 9.74], [3.895, 6.895, 9.081]]}}, "structure_relaxed_by_dft": {"cubic_cell_side_angstrom": 10.276, "positions_angstrom": {"Mg": [[2.634, 9.239, 7.154], [3.538, 6.115, 6.075], [10.041, 3.827, 7.378], [10.129, 9.124, 6.628], [9.634, 3.861, 3.538], [1.106, 6.804, 8.453], [5.525, 4.206, 7.464], [4.388, 1.508, 8.975]], "O": [[6.751, 3.646, 6.122], [8.048, 2.311, 4.46], [5.847, 0.901, 5.692], [4.198, 10.274, 7.578], [4.757, 8.143, 9.542], [9.537, 4.902, 5.868], [10.214, 3.656, 0.101], [0.948, 9.483, 8.304], [9.487, 2.286, 2.214], [8.616, 2.586, 7.888], [1.592, 7.879, 2.909], [1.271, 4.807, 8.372], [7.744, 4.81, 3.688], [5.521, 8.559, 5.953], [7.422, 7.154, 9.615], [2.107, 6.141, 4.696], [3.096, 7.265, 7.666], [8.403, 7.61, 1.678], [0.42, 2.477, 4.538], [9.914, 7.203, 4.592], [5.081, 0.408, 0.125], [3.004, 2.815, 9.058], [5.993, 2.556, 8.523], [9.226, 0.29, 5.789], [6.805, 10.016, 7.806], [3.637, 4.444, 7.048], [5.247, 6.118, 5.144], [1.518, 2.928, 6.787], [1.221, 9.098, 0.59], [10.118, 6.579, 10.125], [2.698, 6.321, 9.998], [7.672, 6.961, 5.973], [1.6, 8.607, 5.6], [5.186, 5.789, 8.825], [6.598, 7.576, 3.614], [3.433, 9.389, 1.862], [1.079, 4.807, 2.578], [9.932, 7.218, 7.186], [7.943, 2.26, 0.112], [5.037, 0.89, 2.796], [7.417, 4.6, 9.089], [6.182, 5.54, 1.059], [1.032, 0.13, 2.912], [9.073, 9.036, 9.816], [8.201, 9.761, 3.208], [2.874, 1.273, 5.24], [5.616, 3.505, 3.787], [3.724, 5.382, 2.687], [6.19, 9.058, 1.56], [0.006, 1.062, 10.139], [2.749, 3.644, 4.399]], "Sc": [[7.795, 1.497, 6.325], [1.151, 5.102, 0.478], [5.698, 5.409, 2.97], [4.585, 1.853, 4.364], [6.334, 9.221, 9.621], [9.591, 0.848, 3.742]], "Si": [[5.558, 9.99, 6.755], [6.301, 7.327, 5.221], [7.425, 8.566, 2.579], [7.484, 2.942, 9.006], [1.843, 2.496, 5.216], [6.531, 5.755, 9.821], [1.221, 7.555, 4.439], [9.517, 2.304, 0.626], [4.856, 10.12, 1.632], [7.078, 3.614, 4.55], [1.817, 9.292, 2.105], [8.855, 7.517, 0.133], [9.239, 6.463, 5.92], [2.42, 4.981, 3.485], [2.451, 3.749, 7.912], [0.288, 9.81, 9.764], [3.894, 6.882, 9.087]]}}, "run_times": ["a learned potential's quench at 7 K/ps in LAMMPS, 4 melts to a run, 4 runs (398 to 401 atoms): 4,043 to 4,863 s each on 4 vCPUs (AMD EPYC).", "a learned potential's quench of 6 small cells in LAMMPS (80 atoms): 360 s on 4 vCPUs (AMD EPYC).", "r²SCAN relaxation, 6 runs (80 to 82 atoms): 22 to 75 s each on 16 vCPUs (AMD EPYC, Intel Xeon).", "r²SCAN single point, 6 runs (80 to 82 atoms): 11 to 32 s each on 16 vCPUs (AMD EPYC, Intel Xeon).", "HSE06 single point, 6 runs (80 to 82 atoms): 23 to 55 s each on 16 vCPUs (Intel Xeon)."]}